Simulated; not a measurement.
{"formula": "CsZn4SbO7", "space_group": "P6_3mc", "property": "Bader charges", "method": {"name": "r²SCAN, with Bader's analysis of the density", "program": "our DFT code", "known_error": "In our tests on over 100 crystals, our DFT code's and VASP's mean charges of an element differed by 0.01 e in the median, and by about 0.3 e at most, in perchlorates, where our DFT code's match a calculation with all the electrons."}, "notes": ["A Bader charge is not an oxidation state: in a salt it's usually smaller, and in an alloy it also counts how the atoms share the space.", "Our own script averages the atoms' charges, and gives any maximum of the density on a bond between two like atoms of a non-metal or metalloid to those atoms.", "The values leave out spin–orbit coupling.", "The remaining notes are on the crystal's structure and ground state.", "The gap of an oxide of Zn, Cd, In or tetravalent Sn in r²SCAN is often half the real one."], "structure": {"cell": {"a": 6.185, "c": 10.048}, "sites": [["Cs", "2b", "1/3", "2/3", 0], ["Zn", "2a", 0, 0, 0.0695], ["Zn", "6c", 0.1732, 0.8268, 0.3152], ["Sb", "2b", "1/3", "2/3", 0.6271], ["O", "2a", 0, 0, 0.2642], ["O", "6c", 0.1787, 0.8213, 0.5111], ["O", "6c", 0.4882, 0.5118, 0.7416]], "relaxed_in": "r²SCAN", "starting_structure": "a guess, made by putting other elements into another crystal's structure, and relaxing or resizing it with learned potentials"}, "values": {"mean_charges_e": {"Cs": 0.83, "Zn": 1.3, "Sb": 3.03, "O": -1.29}, "mean_basin_volumes_Å3": {"Cs": 26.7, "Zn": 10.2, "Sb": 9.3, "O": 12.8}}, "ground_state": {"method": "r²SCAN", "program": "our DFT code", "energy_above_hull_meV_per_atom": 0, "magnetic_order": "none"}, "run_times": {"this_property": ["Our DFT code, r²SCAN single point with Bader charges (26 atoms, 144 k-points): 68 s on 4 vCPUs (Intel Xeon)."]}}